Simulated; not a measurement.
{"material": "F-43m ScPdSb(110) on F-43m InAs(110)", "family": "junctions of semiconductors and insulators", "design": {"substrate": "InAs", "film": "ScPdSb", "fit": 1}, "method": "One abrupt interface between two stoichiometric slabs in vacuum, at 0 K, with the film strained to the substrate. Indices are on the axes of each space group's standard setting. Each crystal was relaxed beforehand in r²SCAN+rVV10 in VASP. The learned potential PET-MAD ranked its faces and endings, and with D3 chose the arrangement, and but for magnetic metals and some other magnets set the film's thinning and inner displacements and each slab's far face, which DFT holds as they are. r²SCAN+rVV10 in our DFT code (PAW, 480 eV, dipole correction) relaxed up to 6 Å on each side of the interface, and the same atoms of each slab alone, for up to three pairs of endings. The values are those of the pair with the highest work of separation less the cost of its two cuts, which is the potential's less what the bare slabs gain in DFT. Band edges are those of the unstrained bulk crystals in HSE06, plus any spin–orbit shift from r²SCAN in VASP, lined up by the atoms' potentials in each slab's middle, and followed to the interface along any field there.", "check_against_measurements": {"summary": "The valence offsets were compared with published measurements on 103 pairs, whatever face was measured, and the conduction offsets on 40, many of them derived from measured gaps. They were 0.91 and 0.93 eV off (root mean square). Half of the valence offsets were within 0.38 eV, but 19 missed by over 1 eV, and the worst by 3.9 eV. Sorted afterwards, those with a face that is said to be made neutral by a partly filled plane, or with a warning of a field, did no better than predicting no change, and those with a gap of over 6 eV were about 1.2 eV off. The work and the dipole are unchecked. About a fifth of the library was added after this comparison: most of its magnets, ordered alloys and semimetals, every crystal of over 24 atoms, and those with Pr, Nd or a noble gas.", "properties": {"valence offset": {"bar": "missed, with a mean error in a change of 0.92 eV, against a bar of 0.35 and 1.76 for predicting no change", "least_change_taken_as_resolved": "0.95 eV"}, "conduction offset": {"bar": "missed, with a mean error in a change of 0.70 eV, against a bar of 0.35 and 1.42 for predicting no change", "least_change_taken_as_resolved": "0.95 eV"}}}, "known_limit": "Our DFT code often warns that a k-mesh, which is shifted off Γ, lacks the crystal's symmetry. For 107 bulk crystals with that warning, the HSE06 gaps were within 0.1 eV of VASP's. Its effect on the slabs is untested.", "warnings": ["Nothing tests how far the two crystals would react in time, or whether this interface could be grown. Other faces, endings or oxygen contents can give very different values."], "caution": "Some of these results are doubtful; see the notes after them.", "substrate": {"formula": "InAs", "space_group": "F-43m", "lattice_lengths_A": [6.088, 6.088, 6.088], "face": "(110)", "cells_in_the_ending": 1, "outer_planes_before_relaxing": "InAs, InAs at 2.2 Å", "on_the_relaxed_bare_face": "each element's outermost atom lies at a depth of 0.0 Å for As and 0.7 Å for In", "hse06_gap_eV": 0.29, "r2scan_rvv10_gap_without_spin_orbit_coupling_eV": 0.12, "spin_orbit_coupling_included": true, "bare_ionisation_energy_eV": 5.13, "bare_electron_affinity_eV": 4.84}, "film": {"formula": "ScPdSb", "space_group": "F-43m", "lattice_lengths_A": [6.328, 6.328, 6.328], "face": "(110)", "cells_in_the_ending": 1, "outer_planes_before_relaxing": "ScPdSb, ScPdSb at 2.2 Å", "on_the_relaxed_bare_face": "each element's outermost atom lies at a depth of 0.0 Å for Sb, 0.3 Å for Sc and 0.3 Å for Pd", "note": "The lattice lengths are the unstrained crystal's, and the bare levels the strained film's.", "hse06_gap_eV": 0.4, "r2scan_rvv10_gap_without_spin_orbit_coupling_eV": 0.33, "spin_orbit_coupling_included": true, "bare_ionisation_energy_eV": 3.97, "bare_electron_affinity_eV": 3.57}, "fit": "1 cell of ScPdSb(110) on 1 of InAs(110), with [1-10] along [1-10], in 26.2 Å² and 52 atoms; the film is strained by −3.8% and −3.8% in the plane and +3.1% along its normal", "values": {"valence_offset_eV": 1.17, "conduction_offset_eV": 1.28, "work_of_separation_J_per_m2": 1.75, "shortest_distance_across_A": 2.58, "interface_dipole_eV": 0.01, "alignment": "a broken gap (type III), with the lower conduction edge in InAs and the higher valence edge in ScPdSb"}, "standard_errors": {"valence_offset_eV": 0.2, "conduction_offset_eV": 0.2, "interface_dipole_eV": 0.2}, "definitions": {"valence_offset_eV": "The film's valence edge less the substrate's.", "conduction_offset_eV": "The film's conduction edge less the substrate's.", "work_of_separation_J_per_m2": "The energy to part the interface into two relaxed slabs, with the film still strained.", "shortest_distance_across_A": "The shortest distance between an atom of the substrate and one of the film.", "interface_dipole_eV": "How far joining raises the film's levels against the substrate's, from where a common vacuum level puts them.", "standard_errors": "Rough allowances for tied endings, a field in a slab, charge in r²SCAN's bands or a semimetal's gap on the k-mesh. They aren't statistical, and leave out the method's own error."}, "search": ["the learned potential PET-MAD, with D3's dispersion, relaxed 32 placings, and has a work of separation of 1.84 J/m² for this one", "InAs ends, before relaxing and in one cell of its face, in InAs, InAs at 2.2 Å", "ScPdSb ends, before relaxing and in one cell of its face, in ScPdSb, ScPdSb at 2.2 Å"], "other_endings": [], "bonding": "shortest distance across 2.58 Å (Pd–As, the film's atom first); contacts within 1.17 times their covalent radii and 0.7 Å of both atoms' shortest: Pd–As 3.8 per nm² at 2.58 Å, Sb–In 3.8 per nm² at 2.85 Å, Sc–In 3.8 per nm² at 2.96 Å, Sc–As 7.6 per nm² at 3.01 Å", "structure": {"cell_A": [[4.305, 0.0, 0.0], [0.0, 6.088, 0.0], [0.0, 0.0, 60.48]], "symbols": "In As In As In As In As In As In As In As In As In As In As In As Sc Pd Sb Sc Pd Sb Sc Pd Sb Sc Pd Sb Sc Pd Sb Sc Pd Sb Sc Pd Sb Sc Pd Sb Sc Pd Sb Sc Pd Sb", "substrate_atoms": 22, "positions_from_the_learned_potential_A": [[0.0, 0.43, 8.51], [2.16, 1.72, 7.78], [2.16, 3.03, 10.09], [0.01, 4.55, 10.21], [0.0, 0.02, 12.36], [2.16, 1.55, 12.31], [2.15, 3.04, 14.48], [0.0, 4.57, 14.48], [4.3, 6.09, 16.63], [2.15, 1.52, 16.63], [2.15, 3.04, 18.79], [4.3, 4.57, 18.79], [0.0, 0.0, 20.94], [2.15, 1.52, 20.94], [2.15, 3.04, 23.09], [0.0, 4.57, 23.09], [4.3, 0.04, 25.18], [2.15, 1.54, 25.28], [2.14, 3.03, 27.45], [4.29, 4.54, 27.3], [4.29, 6.07, 29.34], [2.14, 1.66, 29.71], [2.14, 4.75, 52.41], [4.3, 0.23, 52.41], [2.14, 1.83, 52.7], [4.29, 1.65, 50.23], [2.14, 3.17, 50.18], [4.29, 4.74, 50.21], [2.14, 4.67, 47.91], [4.29, 0.13, 47.91], [2.14, 1.7, 47.91], [4.29, 1.63, 45.6], [2.14, 3.17, 45.6], [4.29, 4.74, 45.6], [2.14, 4.67, 43.29], [4.29, 0.13, 43.29], [2.14, 1.7, 43.29], [4.29, 1.63, 40.99], [2.14, 3.17, 40.99], [4.29, 4.74, 40.99], [2.14, 4.67, 38.68], [4.29, 0.13, 38.68], [2.14, 1.7, 38.68], [4.29, 1.63, 36.4], [2.14, 3.17, 36.39], [4.29, 4.74, 36.39], [2.14, 4.67, 34.07], [4.3, 0.13, 34.12], [2.14, 1.7, 34.1], [4.3, 1.62, 31.82], [2.14, 3.15, 31.79], [4.3, 4.7, 31.85]], "relaxed_positions_A": [[0.0, 0.43, 8.51], [2.16, 1.72, 7.78], [2.16, 3.03, 10.09], [0.01, 4.55, 10.21], [0.0, 0.02, 12.36], [2.16, 1.55, 12.31], [2.15, 3.04, 14.48], [0.0, 4.57, 14.48], [4.3, 6.09, 16.63], [2.15, 1.52, 16.63], [2.15, 3.04, 18.79], [4.3, 4.57, 18.79], [0.0, 0.0, 20.94], [2.15, 1.52, 20.94], [2.15, 3.04, 23.09], [0.0, 4.57, 23.09], [4.3, 0.04, 25.2], [2.15, 1.55, 25.27], [2.15, 3.02, 27.48], [4.3, 4.54, 27.3], [4.3, 6.06, 29.36], [2.14, 1.66, 29.73], [2.15, 4.75, 52.46], [4.3, 0.23, 52.45], [2.15, 1.83, 52.75], [4.3, 1.65, 50.27], [2.15, 3.17, 50.23], [4.3, 4.74, 50.25], [2.14, 4.68, 47.95], [4.3, 0.13, 47.95], [2.14, 1.7, 47.95], [4.29, 1.63, 45.65], [2.14, 3.17, 45.65], [4.3, 4.74, 45.65], [2.14, 4.68, 43.34], [4.3, 0.13, 43.34], [2.14, 1.7, 43.34], [4.29, 1.63, 41.03], [2.14, 3.17, 41.03], [4.3, 4.74, 41.03], [2.14, 4.68, 38.73], [4.3, 0.13, 38.73], [2.14, 1.7, 38.73], [4.3, 1.63, 36.43], [2.14, 3.17, 36.42], [4.3, 4.74, 36.43], [2.14, 4.67, 34.1], [4.3, 0.13, 34.13], [2.14, 1.69, 34.14], [4.3, 1.61, 31.83], [2.14, 3.11, 31.85], [4.3, 4.69, 31.86]], "largest_force_eV_per_A": 0.008}, "notes_on_the_results": {"warnings": ["r²SCAN all but closes InAs's gap, so its edges are less sure.", "In the slab of ScPdSb, the elements' potentials have shifted from the bulk's by amounts that differ by 0.35 eV, and their mean places its edges.", "In r²SCAN's narrower gaps the two crystals' bands overlap, so charge that passes between them may make the offsets too small."]}, "run_times": ["structure search with the learned potential PET-MAD and D3 (52 atoms): 112 s on 16 vCPUs (AMD EPYC).", "r²SCAN+rVV10 potentials and edges of a bulk crystal in our DFT code, 2 runs (2 to 3 atoms): 4 to 10 s each on 16 vCPUs (AMD EPYC, Intel Xeon).", "HSE06 band edges of a bulk crystal in our DFT code, 2 runs (2 to 3 atoms): 6 to 9 s each on 16 vCPUs (AMD EPYC).", "r²SCAN+rVV10 relaxation of a slab in our DFT code, 3 runs (22 to 52 atoms): 26 to 392 s each on 16 vCPUs (AMD EPYC, Intel Xeon).", "r²SCAN+rVV10 single point of a slab in our DFT code, 3 runs (22 to 52 atoms): 27 to 89 s each on 16 vCPUs (AMD EPYC, Intel Xeon)."]}